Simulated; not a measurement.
{"formula": "Rb2Pt3NpS6", "space_group": "Fmmm", "property": "effective masses", "method": {"name": "r²SCAN+rVV10 without spin–orbit coupling or phonons, as the bare bands' conductivity masses, averaged over each edge's carriers at 300 K", "program": "The DFT code and BoltzTraP2 26.3.1"}, "notes": ["A carrier's mass is the harmonic mean over directions.", "The distance to the next band is the least at one k-point, among the states within 0.1 eV of the edge.", "The moments are held in their order, which a real crystal may have lost at 300 K. Another order, even of nearly the same energy, can halve or double a heavy mass.", "Values are capped at 50 mₑ. A heavier mass is only rough, and the interpolation's noise can make it far too light.", "In reality an actinide's 5f bands are much changed by spin–orbit coupling and by correlation, which are left out, so the figures for any edge that is made of them are only a rough guide.", "Coordinates of k are in the reciprocal axes of the conventional cell.", "The remaining notes are on the crystal's structure and ground state.", "A partly filled 5f shell has several states in r²SCAN, and a calculation can end in one that is up to 0.1 eV per atom above the lowest, with another gap and another ranking of the magnetic orders.", "The ground state's moments on neptunium are the spins alone, without the orbital moments that spin–orbit coupling brings. The real moments on neptunium, and their order, may be quite different, or they may vanish.", "r²SCAN puts the filled 5f levels of neptunium too high and the empty ones too low, so the real gap may be much wider than r²SCAN's.", "With spin–orbit coupling a gap in r²SCAN+rVV10 is usually too narrow, so it needn't be nearer the real one than the gap without.", "r²SCAN+rVV10 can choose the wrong magnetic order, or give one to a crystal that really has none."], "caution": "Some of these results are doubtful; see the notes after them.", "structure": {"cell": {"a": 9.74, "b": 14.305, "c": 16.805}, "sites": [["Rb", "8f", 0.25, 0.25, 0.25], ["Rb", "8h", 0, 0.1923, 0], ["Pt", "8g", 0.3271, 0, 0], ["Pt", "16n", 0.1634, 0, 0.1612], ["Np", "8i", 0, 0, 0.336], ["S", "16m", 0, 0.1104, 0.2021], ["S", "32p", 0.1952, 0.1135, 0.3998]], "relaxed_in": "r²SCAN+rVV10", "starting_structure": "a guess, made by putting other elements into another crystal's structure, and relaxing or resizing it with learned potentials"}, "values": {"electron_mass_mₑ": 11, "electron_masses_by_direction_mₑ": {"along a": 4.6, "along c": 18, "along b": "over 50"}, "electron_density_of_states_mass_mₑ": 10, "effective_density_of_conduction_states_at_300_K_per_cm3": 7.9e+20, "conduction_bottom_at": "near k = (0.4, 0.08, 0.93)", "distance_to_the_next_conduction_band_of_its_spin_eV": 0.1, "hole_mass_mₑ": 4.6, "hole_masses_by_direction_mₑ": {"along c": 3.0, "along a": 3.4, "along b": 32}, "hole_density_of_states_mass_mₑ": 7.2, "effective_density_of_valence_states_at_300_K_per_cm3": 4.8e+20, "valence_top_at": "near k = (0.71, 0, 0)", "distance_to_the_next_valence_band_of_its_spin_eV": 0.0}, "ground_state": {"method": "r²SCAN+rVV10", "program": "dft", "energy_above_hull_meV_per_atom": 0, "magnetic_order": "antiferromagnetic"}, "notes_on_the_results": {"notes": ["Electrons, whose edge lies at a point near k = (0.4, 0.08, 0.93): 4.60 mₑ along a, 18.1 along c and 75 along b, with a harmonic mean of 10.5. Their density-of-states mass, with all bands and valleys, is 10.0 mₑ. At the edge's own wavevector, the next band of its spin lies 0.16 eV higher. Among the states within 0.1 eV of the edge, that vertical distance falls to about 0.10 eV.", "The gap of these bands, 1.09 eV, is well under HSE06's, 2.06, so their edges may be other states than the real ones, or have other shapes."], "on_the_method": {"known_error": "We have no test on magnets or on bands as narrow as its electrons' and holes', whose masses depend strongly on the functional, and whose real carriers often hop as small polarons."}}, "run_times": {"this_property": ["r²SCAN+rVV10 single point with band energies, 6 runs (24 atoms, 72 k-points, spin-polarised): from 76 s (bands at 24 k-points) to 11 min (bands at 320 k-points) on 16 vCPUs, summing to 31 min.", "BoltzTraP2, band interpolation and Boltzmann transport (24 atoms, 22 bands, 151 irreducible k-points): 6 s on 4 vCPUs (AMD EPYC).", "Together these used 8.3 vCPU-hours."]}}